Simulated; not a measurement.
{"reaction": "ScCp2Cl + Si2H6 → Sc(SiH3)Cp2 + SiH3Cl", "what": "Silylation in the gas: Cl on Sc changes places with SiH3 on the Si of Si2H6.", "abbreviations": {"Cp": "cyclopentadienyl, C5H5"}, "about": "One reaction of two uncharged molecules in the gas. The first is a precursor for atomic layer or chemical vapour deposition, a fragment of one or the product of its earlier exchanges, and the other a co-reactant, etchant, by-product or radical that it may meet. Such reactions run where doses overlap, and are only analogues of those on a surface. The reaction was listed by rule, so the same pair may react faster in another way, and its molecules may never have been made. Each is taken as a monomer, though some, such as BH3 and many of Al's, dimerise. Formulas show which atoms are joined, and no multiple bonds.", "method": {"program": "PySCF 2.15.1, in Gaussian basis sets with density fitting. Elements beyond Kr have scalar-relativistic core potentials, and lighter ones no relativity.", "search": "The learned potential OrbMol-v2 searched each molecule's shapes, conformers and spins. It sought the path from random guesses with the bonds half made, and by drawing the free molecules together, and followed each saddle down on both sides. Isomers of one complex are taken to interconvert freely.", "structures": "The lowest few forms of each molecule and the lowest path's saddles were relaxed in ωB97X-D3(BJ), in def2-TZVP with def2-SVP on C and H. So were that path's intermediates, and the reactants' complex and the deepest one where the potential binds them by over 34 kJ/mol, in one whole spin. That functional also gave the harmonic vibrations (by finite differences), the dipoles, the Mayer bond orders and the Hirshfeld charges, whose free atoms are spherical, spin-restricted Hartree–Fock ones.", "energies": "Single points on those structures in def2-TZVPD, with no counterpoise correction. ωB97M-V is the main method, and each molecule has the spin that is lowest in it. Open shells are unrestricted, and so is a singlet saddle, pair's complex or molecule with a partly filled d shell, where ωB97X-D3(BJ) finds that lower. Those states were tested for stability only in that functional, from which the others start. The d⁰ molecules of Cr, Ru and Os were tested too, unless a doubt says otherwise, but are taken as open shells only where all four functionals prefer that by 8 kJ/mol or more, since exact exchange favours it. Other singlet molecules are restricted and untested. r²SCAN has no exact exchange, and usually puts barriers too low. Spin–orbit coupling is left out, but for the levels of free O, OH and halogen atoms, which are from separate first-order PBE0 runs in our DFT code.", "thermal_terms": "Ideal gases at 1 bar, of rigid rotors with unscaled harmonic vibrations, each in one conformer. The entropy of modes under about 100 cm⁻¹ is damped by Grimme's formula. All the methods share these terms.", "rates": "Transition-state theory from the free reactants over each saddle, with Eckart's tunnelling. That is in series with their meeting, as hard spheres 5 Å across, and with the products' parting, by detailed balance with such a meeting (or for a single product, with its falling apart at kT/h). They're forward rates, in the limit of high pressure, with any complex in a steady state. An error of 10 kJ/mol changes one eightfold at 300 °C. The shared entropies' error can be tenfold too, and isn't in the spread."}, "known_errors": ["Against measurements on small molecules, ωB97M-V missed three of our five marks. Its reaction enthalpies are off by 7 kJ/mol on average (8%) in 27 cases with no transition metal, which passed, and by 20 (24%) in 14 with one, which missed. Its 16 rates of abstraction are off threefold on average, which passed. Its 12 other rates are off twentyfold, and their changes between like cases by 106%, which missed. The worst are its only two of transition metals: Ti(NMe2)4 with NH3 is ten million times too slow, for no known reason, and Fe(CO)4 with H2, which changes spin, 20,000 times too fast. Its 20 activation energies are off by 7 kJ/mol (42%), which missed. In that order CCSD(T), which lacks that Ti case, is off by 6%, 16%, elevenfold, eightfold and 21%. Four more cases have no calculated rate. Nearly all the rates are of silanes and germanes, and none is of Mo, W, Ru, Rh or Ir, nor of an exchange between centres, a silylation, an addition to an oxo or a transfer of O.", "In 47 random cases with a rate, most of them small, a separate search from other random starts gave one over ten times higher in 1 (2%), by 300,000 times, and over ten times lower in 2.", "DFT refines only the potential's lowest saddle for a stage, unless that fails. "], "molecules": {"ScCp2Cl": {"spin": "singlet", "reacting_bonds": ["Sc–Cl 2.37 Å, order 1.00"], "charges_e": ["Sc +0.44"], "dipole_D": 3.62, "symmetry_number": 1}, "Si2H6": {"spin": "singlet", "reacting_bonds": ["Si–Si 2.33 Å, order 0.95"], "charges_e": ["Si +0.20"], "dipole_D": 0.0, "symmetry_number": 6}, "Sc(SiH3)Cp2": {"spin": "singlet", "reacting_bonds": ["Sc–Si 2.69 Å, order 0.87"], "charges_e": ["Sc +0.39"], "dipole_D": 4.23, "symmetry_number": 1}, "SiH3Cl": {"spin": "singlet", "reacting_bonds": ["Si–Cl 2.05 Å, order 1.13"], "charges_e": ["Si +0.34"], "dipole_D": 1.34, "symmetry_number": 3}}, "reaction_enthalpy_at_298_K_kJ_mol": {"ωB97M-V": 104.8, "PW6B95-D3(BJ)": 109.1, "PBE0-D3(BJ)": 108.6, "r²SCAN-D4": 115.3, "range": "10.5 kJ/mol, 10% of their mean size", "signs": "agree"}, "of_which_zero_point_kJ_mol": -1.6, "ωB97M-V_reaction_free_energy_at_1_bar_kJ_mol": {"100 °C": 105.1, "200 °C": 105.9, "300 °C": 106.7, "400 °C": 107.7}, "paths": [{"whole_spin": "singlet", "tries": 208, "path": "The lowest found. A lower one may exist.", "stages": [{"imaginary_mode_cm-1": "242i", "enthalpy_over_the_free_reactants_at_298_K_kJ_mol": {"ωB97M-V": 99.4, "PW6B95-D3(BJ)": 81.0, "PBE0-D3(BJ)": 88.8, "r²SCAN-D4": 95.7, "range": "18.4 kJ/mol, 20% of their mean size", "signs": "agree"}, "of_which_zero_point_kJ_mol": 8.6, "entropy_at_298_K_J_mol_K": -202.1, "parting": ["Sc–Cl 2.62 Å, order 0.46", "Si–Si 2.58 Å, order 0.60"], "forming": ["Sc–Si 2.66 Å, order 0.49", "Si–Cl 2.21 Å, order 0.77"], "other_bonds_between_the_two": ["Sc–H 2.20 Å, order 0.19"], "charge_on_the_first_reactants_atoms_e": 0.13, "structure_Å": "Sc 0.00 0.00 0.00; C 1.60 1.70 -0.73; H 1.27 2.74 -0.80; C 1.53 0.72 -1.76; H 1.15 0.88 -2.77; C 2.08 -0.48 -1.26; H 2.18 -1.42 -1.80; C 2.45 -0.26 0.09; H 2.88 -1.01 0.77; C 2.16 1.09 0.41; H 2.33 1.57 1.38; C -1.52 1.52 -1.17; H -1.11 2.21 -1.91; C -1.66 1.77 0.22; H -1.39 2.69 0.74; C -2.25 0.62 0.81; H -2.49 0.50 1.86; C -2.43 -0.35 -0.20; H -2.86 -1.34 -0.07; C -1.98 0.21 -1.43; H -1.98 -0.29 -2.40; Cl 0.27 -0.19 2.60; Si -0.13 -2.66 0.04; H -1.29 -3.57 -0.12; H 1.11 -3.47 -0.12; H -0.17 -1.81 -1.24; Si -0.60 -2.22 2.53; H -0.50 -2.24 4.03; H -0.05 -3.60 2.27; H -2.05 -2.13 2.25"}], "lowest_complexes_found": [{"what": "the reactants' complex", "enthalpy_over_the_free_reactants_at_298_K_kJ_mol": {"ωB97M-V": -31.9, "PW6B95-D3(BJ)": -38.0, "PBE0-D3(BJ)": -31.3, "r²SCAN-D4": -27.0, "range": "11.0 kJ/mol, 34% of their mean size", "signs": "agree"}, "entropy_at_298_K_J_mol_K": -175.4, "parting": ["Sc–Cl 2.41 Å, order 0.87", "Si–Si 2.33 Å, order 0.93"], "forming": ["Sc–Si 3.32 Å, order 0.15", "Si–Cl 3.28 Å, order 0.05"], "other_bonds_between_the_two": ["Sc–H 2.12 Å, order 0.20"], "charge_on_the_first_reactants_atoms_e": -0.02}]}], "rates": {"°C": [100, 200, 300, 400], "log10_rate_constant_cm3_per_molecule_and_s": {"ωB97M-V": [-30.9, -27.8, -25.7, -24.2], "PW6B95-D3(BJ)": [-28.3, -25.7, -24.0, -22.8], "PBE0-D3(BJ)": [-29.4, -26.6, -24.8, -23.4], "r²SCAN-D4": [-30.4, -27.4, -25.4, -24.0], "range": [2.6, 2.1, 1.7, 1.4]}, "ωB97M-V_log10_chance_per_collision": [-21.4, -18.3, -16.3, -14.9], "ωB97M-V_limited_at_300_°C_by": "a saddle", "ωB97M-V_tunnelling_factor_at_the_highest_saddle": [1.0, 1.0, 1.0, 1.0]}, "run_times": ["search over shapes, conformers and spins, with the learned potential OrbMol-v2, 3 runs (5 to 22 atoms): 12 to 123 s each on 4 vCPUs (AMD EPYC, Intel Xeon).", "ωB97X-D3(BJ) relaxations and vibrations, and single points in four functionals, in PySCF, 2 runs (22 to 25 atoms): 3,239 to 3,565 s each on 8 vCPUs (AMD EPYC).", "ωB97X-D3(BJ) relaxations and vibrations, and single points in four functionals, in PySCF, 2 runs (5 to 8 atoms): 37 to 60 s each on 4 vCPUs (AMD EPYC).", "search over shapes, conformers and spins, with the learned potential OrbMol-v2 (25 atoms): 132 s on 16 vCPUs (AMD EPYC).", "search for a reaction's path, with the learned potential OrbMol-v2, 2 runs (30 atoms): 1,751 to 2,595 s each on 16 vCPUs (AMD EPYC).", "ωB97X-D3(BJ) saddle search and vibrations, and single points in four functionals, in PySCF (30 atoms): 5,159 s on 16 vCPUs (Intel Xeon).", "ωB97X-D3(BJ) relaxation of a complex, its vibrations, and single points in four functionals, in PySCF (30 atoms): 5,872 s on 16 vCPUs (Intel Xeon)."]}